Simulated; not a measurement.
{"series": "On the (111) face of a bixbyite oxide, a metal atom takes 3 Cl and then 2 py", "what_changes": "the compound", "about": "These values are gathered from the members' own records, and the series may have further members that aren't given here. A pair of members is compared in the methods that have both. The methods disagree on it if two put it in opposite orders, each by more than any stated margin, and it's otherwise too close to tell if one is within that margin. Signs are counted likewise. A percentage is null where the mean size is within the margin. Agreement between methods doesn't show that they're right.", "quantities": [{"quantity": "the energy to take up the last ligand, in eV", "methods_and_checks": ["A model of a step in thermal atomic layer etching. Materials and reagents are varied systematically, so this pair needn't be a known or workable etch. Each value is the energy of its equation's right side less the left, so a large positive one is a very unfavourable step. What isn't in square brackets is a gas. Each gas is the one written molecule, though some would condense or form dimers, as those of Al and Ga do strongly. Plane-wave PAW DFT, with no zero-point terms. Learned potentials proposed the structures, r²SCAN+rVV10 converged them, and any other method is a single point on those. RPBE has no dispersion term, so can put a state that dispersion binds, as it does a large adsorbed molecule, far too high. This sort of step hasn't been checked against measurements on surfaces. With two or more ligands on the atom, one search alone can miss a far lower form. "], "members": [{"member": "In₂O₃", "note": "[In with 3 Cl and 1 py, 3 H] + pyridine → [In with 3 Cl and 2 py, 3 H]. With 3 Cl and 1 py, 1 Cl lies under the surface, and no way there was calculated. So that state's energy isn't that of binding on top. With 3 Cl and 1 py, 2 of the surface's own O have changed site. That state's energy includes this, on which the methods can differ much. With 3 Cl and 2 py, the In atom has moved 4.9 Å from its site, and is already partly removed. py is pyridine. By a learned potential, the surface with 3 Cl and 2 py on its In atom and 3 H on its O atoms is metastable by about 0.8 eV. Its own record lists a doubt.", "r²SCAN+rVV10": -0.47, "HSE06-D3(BJ)": -0.64, "rev-vdW-DF2": -0.56, "RPBE": -0.07, "ωB97M-V": -0.35}, {"member": "Y₂O₃", "note": "[Y with 3 Cl and 1 py, 3 H] + pyridine → [Y with 3 Cl and 2 py, 3 H]. With 3 Cl and 1 py, 1 Cl lies under the surface, and no way there was calculated. So that state's energy isn't that of binding on top. With 3 Cl and 1 py, 2 of the surface's own O have changed site. That state's energy includes this, on which the methods can differ much. With 3 Cl and 2 py, 1 Cl lies under the surface, and no way there was calculated. So that state's energy isn't that of binding on top. With 3 Cl and 2 py, 2 of the surface's own O have changed site. That state's energy includes this, on which the methods can differ much. py is pyridine. By a learned potential, the surface with 3 Cl and 2 py on its Y atom and 3 H on its O atoms is metastable by about 1.4 eV.", "r²SCAN+rVV10": -0.61, "HSE06-D3(BJ)": -0.65, "rev-vdW-DF2": -0.49, "RPBE": 0.37, "ωB97M-V": -0.68}], "agreement": {"margin": 0.03, "all methods but RPBE": {"on_each_member's_sign": {"agree": 2, "disagree": 0}, "on_each_pair's_order": {"agree": 0, "disagree": 1}}, "all methods": {"on_each_member's_sign": {"agree": 1, "disagree": 1}, "on_each_pair's_order": {"agree": 0, "disagree": 1}}, "HSE06-D3(BJ) against r²SCAN+rVV10": {"on_each_member's_sign": {"agree": 2, "disagree": 0}, "on_each_pair's_order": {"agree": 0, "disagree": 0, "too_close_to_tell": 1}, "mean_difference": -0.105, "mean_absolute_difference_as_percent_of_the_mean_size": 19.4, "mean_absolute_difference_in_changes_between_members_as_percent_of_their_mean_size": 92.9}, "rev-vdW-DF2 against r²SCAN+rVV10": {"on_each_member's_sign": {"agree": 2, "disagree": 0}, "on_each_pair's_order": {"agree": 0, "disagree": 1}, "mean_difference": 0.015, "mean_absolute_difference_as_percent_of_the_mean_size": 19.4, "mean_absolute_difference_in_changes_between_members_as_percent_of_their_mean_size": 150.0}, "ωB97M-V against r²SCAN+rVV10": {"on_each_member's_sign": {"agree": 2, "disagree": 0}, "on_each_pair's_order": {"agree": 1, "disagree": 0}, "mean_difference": 0.025, "mean_absolute_difference_as_percent_of_the_mean_size": 17.6, "mean_absolute_difference_in_changes_between_members_as_percent_of_their_mean_size": 135.7}, "RPBE against r²SCAN+rVV10": {"on_each_member's_sign": {"agree": 1, "disagree": 1}, "on_each_pair's_order": {"agree": 0, "disagree": 1}, "mean_difference": 0.69, "mean_absolute_difference_as_percent_of_the_mean_size": 127.8, "mean_absolute_difference_in_changes_between_members_as_percent_of_their_mean_size": 414.3}}}, {"quantity": "the energy for the atom to leave with its ligands, in eV", "methods_and_checks": ["A model of a step in thermal atomic layer etching. Materials and reagents are varied systematically, so this pair needn't be a known or workable etch. Each value is the energy of its equation's right side less the left, so a large positive one is a very unfavourable step. What isn't in square brackets is a gas. Each gas is the one written molecule, though some would condense or form dimers, as those of Al and Ga do strongly. Plane-wave PAW DFT, with no zero-point terms. Learned potentials proposed the structures, r²SCAN+rVV10 converged them, and any other method is a single point on those. RPBE has no dispersion term, so can put a state that dispersion binds, as it does a large adsorbed molecule, far too high. This sort of step hasn't been checked against measurements on surfaces. With two or more ligands on the atom, one search alone can miss a far lower form. "], "members": [{"member": "In₂O₃", "note": "[In with 3 Cl and 2 py, 3 H] → [vacancy, 3 H] + InCl₃(py)₂. With 3 Cl and 2 py, the In atom has moved 4.9 Å from its site, and is already partly removed. By a learned potential, the surface with 3 Cl and 2 py on its In atom and 3 H on its O atoms is metastable by about 0.8 eV. Its own record lists a doubt.", "r²SCAN+rVV10": 3.12, "HSE06-D3(BJ)": 3.26, "rev-vdW-DF2": 2.57, "RPBE": 0.39, "ωB97M-V": 3.19}, {"member": "Y₂O₃", "note": "[Y with 3 Cl and 2 py, 3 H] → [vacancy, 3 H] + YCl₃(py)₂. With 3 Cl and 2 py, 1 Cl lies under the surface, and no way there was calculated. So that state's energy isn't that of binding on top. With 3 Cl and 2 py, 2 of the surface's own O have changed site. That state's energy includes this, on which the methods can differ much. By a learned potential, the surface with 3 Cl and 2 py on its Y atom and 3 H on its O atoms is metastable by about 1.4 eV.", "r²SCAN+rVV10": 5.98, "HSE06-D3(BJ)": 6.17, "rev-vdW-DF2": 5.29, "RPBE": 2.65, "ωB97M-V": 6.43}], "agreement": {"margin": 0.03, "all methods but RPBE": {"on_each_member's_sign": {"agree": 2, "disagree": 0}, "on_each_pair's_order": {"agree": 1, "disagree": 0}}, "all methods": {"on_each_member's_sign": {"agree": 2, "disagree": 0}, "on_each_pair's_order": {"agree": 1, "disagree": 0}}, "HSE06-D3(BJ) against r²SCAN+rVV10": {"on_each_member's_sign": {"agree": 2, "disagree": 0}, "on_each_pair's_order": {"agree": 1, "disagree": 0}, "mean_difference": 0.165, "mean_absolute_difference_as_percent_of_the_mean_size": 3.6, "mean_absolute_difference_in_changes_between_members_as_percent_of_their_mean_size": 1.7}, "rev-vdW-DF2 against r²SCAN+rVV10": {"on_each_member's_sign": {"agree": 2, "disagree": 0}, "on_each_pair's_order": {"agree": 1, "disagree": 0}, "mean_difference": -0.62, "mean_absolute_difference_as_percent_of_the_mean_size": 13.6, "mean_absolute_difference_in_changes_between_members_as_percent_of_their_mean_size": 4.9}, "ωB97M-V against r²SCAN+rVV10": {"on_each_member's_sign": {"agree": 2, "disagree": 0}, "on_each_pair's_order": {"agree": 1, "disagree": 0}, "mean_difference": 0.26, "mean_absolute_difference_as_percent_of_the_mean_size": 5.7, "mean_absolute_difference_in_changes_between_members_as_percent_of_their_mean_size": 13.3}, "RPBE against r²SCAN+rVV10": {"on_each_member's_sign": {"agree": 2, "disagree": 0}, "on_each_pair's_order": {"agree": 1, "disagree": 0}, "mean_difference": -3.03, "mean_absolute_difference_as_percent_of_the_mean_size": 66.6, "mean_absolute_difference_in_changes_between_members_as_percent_of_their_mean_size": 21.0}}}, {"quantity": "the energy of the whole removal from this site, in eV", "methods_and_checks": ["A model of a step in thermal atomic layer etching. Materials and reagents are varied systematically, so this pair needn't be a known or workable etch. Each value is the energy of its equation's right side less the left, so a large positive one is a very unfavourable step. What isn't in square brackets is a gas. Each gas is the one written molecule, though some would condense or form dimers, as those of Al and Ga do strongly. Plane-wave PAW DFT, with no zero-point terms. Learned potentials proposed the structures, r²SCAN+rVV10 converged them, and any other method is a single point on those. RPBE has no dispersion term, so can put a state that dispersion binds, as it does a large adsorbed molecule, far too high. This sort of step hasn't been checked against measurements on surfaces. With two or more ligands on the atom, one search alone can miss a far lower form. "], "members": [{"member": "In₂O₃", "note": "[surface] + 3 HCl + 2 pyridine → [vacancy, 3 H] + InCl₃(py)₂. Its own record lists a doubt.", "r²SCAN+rVV10": -3.7, "HSE06-D3(BJ)": -3.72, "rev-vdW-DF2": -3.39, "RPBE": -2.88, "ωB97M-V": -3.67}, {"member": "Y₂O₃", "note": "[surface] + 3 HCl + 2 pyridine → [vacancy, 3 H] + YCl₃(py)₂.", "r²SCAN+rVV10": -3.08, "HSE06-D3(BJ)": -3.03, "rev-vdW-DF2": -2.8, "RPBE": -2.68, "ωB97M-V": -2.98}], "agreement": {"margin": 0.03, "all methods but RPBE": {"on_each_member's_sign": {"agree": 2, "disagree": 0}, "on_each_pair's_order": {"agree": 1, "disagree": 0}}, "all methods": {"on_each_member's_sign": {"agree": 2, "disagree": 0}, "on_each_pair's_order": {"agree": 1, "disagree": 0}}, "HSE06-D3(BJ) against r²SCAN+rVV10": {"on_each_member's_sign": {"agree": 2, "disagree": 0}, "on_each_pair's_order": {"agree": 1, "disagree": 0}, "mean_difference": 0.015, "mean_absolute_difference_as_percent_of_the_mean_size": 1.0, "mean_absolute_difference_in_changes_between_members_as_percent_of_their_mean_size": 11.3}, "rev-vdW-DF2 against r²SCAN+rVV10": {"on_each_member's_sign": {"agree": 2, "disagree": 0}, "on_each_pair's_order": {"agree": 1, "disagree": 0}, "mean_difference": 0.295, "mean_absolute_difference_as_percent_of_the_mean_size": 8.7, "mean_absolute_difference_in_changes_between_members_as_percent_of_their_mean_size": 4.8}, "ωB97M-V against r²SCAN+rVV10": {"on_each_member's_sign": {"agree": 2, "disagree": 0}, "on_each_pair's_order": {"agree": 1, "disagree": 0}, "mean_difference": 0.065, "mean_absolute_difference_as_percent_of_the_mean_size": 1.9, "mean_absolute_difference_in_changes_between_members_as_percent_of_their_mean_size": 11.3}, "RPBE against r²SCAN+rVV10": {"on_each_member's_sign": {"agree": 2, "disagree": 0}, "on_each_pair's_order": {"agree": 1, "disagree": 0}, "mean_difference": 0.61, "mean_absolute_difference_as_percent_of_the_mean_size": 18.0, "mean_absolute_difference_in_changes_between_members_as_percent_of_their_mean_size": 67.7}}}, {"quantity": "the energy of the whole removal from the bulk crystal, in eV", "methods_and_checks": ["A model of a step in thermal atomic layer etching. Materials and reagents are varied systematically, so this pair needn't be a known or workable etch. Each value is the energy of its equation's right side less the left, so a large positive one is a very unfavourable step. What isn't in square brackets is a gas. Each gas is the one written molecule, though some would condense or form dimers, as those of Al and Ga do strongly. Plane-wave PAW DFT, with no zero-point terms. Learned potentials proposed the structures, r²SCAN+rVV10 converged them, and any other method is a single point on those. RPBE has no dispersion term, so can put a state that dispersion binds, as it does a large adsorbed molecule, far too high. This sort of step hasn't been checked against measurements on surfaces. With two or more ligands on the atom, one search alone can miss a far lower form. "], "members": [{"member": "In₂O₃", "note": "[In's share of the crystal] + 3 HCl + 2 pyridine → InCl₃(py)₂ + 1.5 H₂O. Its own record lists a doubt.", "r²SCAN+rVV10": -2.47, "HSE06-D3(BJ)": -2.58, "rev-vdW-DF2": -2.46, "RPBE": -2.57, "ωB97M-V": -2.49}, {"member": "Y₂O₃", "note": "[Y's share of the crystal] + 3 HCl + 2 pyridine → YCl₃(py)₂ + 1.5 H₂O.", "r²SCAN+rVV10": -1.66, "HSE06-D3(BJ)": -1.63, "rev-vdW-DF2": -1.55, "RPBE": -1.8, "ωB97M-V": -1.6}], "agreement": {"margin": 0.03, "all methods but RPBE": {"on_each_member's_sign": {"agree": 2, "disagree": 0}, "on_each_pair's_order": {"agree": 1, "disagree": 0}}, "all methods": {"on_each_member's_sign": {"agree": 2, "disagree": 0}, "on_each_pair's_order": {"agree": 1, "disagree": 0}}, "HSE06-D3(BJ) against r²SCAN+rVV10": {"on_each_member's_sign": {"agree": 2, "disagree": 0}, "on_each_pair's_order": {"agree": 1, "disagree": 0}, "mean_difference": -0.04, "mean_absolute_difference_as_percent_of_the_mean_size": 3.4, "mean_absolute_difference_in_changes_between_members_as_percent_of_their_mean_size": 17.3}, "rev-vdW-DF2 against r²SCAN+rVV10": {"on_each_member's_sign": {"agree": 2, "disagree": 0}, "on_each_pair's_order": {"agree": 1, "disagree": 0}, "mean_difference": 0.06, "mean_absolute_difference_as_percent_of_the_mean_size": 2.9, "mean_absolute_difference_in_changes_between_members_as_percent_of_their_mean_size": 12.3}, "ωB97M-V against r²SCAN+rVV10": {"on_each_member's_sign": {"agree": 2, "disagree": 0}, "on_each_pair's_order": {"agree": 1, "disagree": 0}, "mean_difference": 0.02, "mean_absolute_difference_as_percent_of_the_mean_size": 1.9, "mean_absolute_difference_in_changes_between_members_as_percent_of_their_mean_size": 9.9}, "RPBE against r²SCAN+rVV10": {"on_each_member's_sign": {"agree": 2, "disagree": 0}, "on_each_pair's_order": {"agree": 1, "disagree": 0}, "mean_difference": -0.12, "mean_absolute_difference_as_percent_of_the_mean_size": 5.8, "mean_absolute_difference_in_changes_between_members_as_percent_of_their_mean_size": 4.9}}}]}